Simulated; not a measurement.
{"material": "amorphous As₃₂Ge₁₈Se₅₀", "family": "chalcogenide glasses", "design": {"Ge": 18, "As": 32, "Sb": 0, "Si": 0, "Ga": 0, "chalcogens": {"Se": 100}}, "nominal_atomic_percent": {"As": 32, "Ge": 18, "Se": 50.0}, "method": "One small cell of this glass, which a learned potential quenched from the melt. r²SCAN-D3 in the DFT code relaxed the atoms without spin, in a cell whose volume the potential had set, and HSE06 was run on the result. A gap lies between a cell's highest filled and lowest empty levels at Γ. The gap without tail states leaves about four orbitals per hundred atoms out of each band. The formation energy is from the elements' crystals, with no correction. The quench is many orders of magnitude faster than any real melt's, and the glass has no hydrogen or pores, so a deposited film may be denser or lighter. This composition may crystallise or unmix when it is really melted. In tests r²SCAN-D3 lowered the potential's resting cells by 20 to 75 meV/atom, so the potential's structures are approximate.", "check_against_measurements": "None of these values has been checked against measurements.", "atoms_in_the_cell": {"As": 26, "Ge": 15, "Se": 41}, "shows_crystalline_order": false, "formation_energy_ev_per_atom": -0.062, "r2scan_gap_ev": 0.643, "r2scan_gap_without_tail_states_ev": 1.612, "hse06_gap_ev": 0.845, "hse06_gap_without_tail_states_ev": 2.059, "relaxation": {"converged": true, "steps": 13, "energy_change_ev": -2.663, "largest_force_left_ev_per_angstrom": 0.048}, "structure_from_the_learned_potential": {"cubic_cell_side_angstrom": 13.503, "positions_angstrom": {"As": [[7.676, 9.178, 7.977], [12.029, 13.16, 7.289], [7.695, 4.923, 2.84], [0.372, 5.049, 9.247], [10.042, 8.702, 8.617], [6.747, 7.165, 2.279], [0.638, 9.559, 4.894], [0.485, 11.101, 9.235], [6.841, 10.473, 1.424], [2.508, 12.607, 6.973], [10.856, 7.121, 4.414], [2.43, 13.096, 12.625], [12.844, 7.039, 12.783], [10.151, 0.759, 6.015], [10.383, 12.749, 4.027], [11.727, 5.524, 2.64], [2.444, 4.821, 2.86], [8.717, 5.896, 4.914], [4.204, 6.867, 2.707], [6.375, 6.096, 11.959], [10.402, 3.484, 9.371], [7.148, 7.816, 4.652], [1.43, 10.151, 2.621], [8.532, 5.222, 9.128], [4.049, 5.748, 9.496], [5.039, 6.49, 5.018]], "Ge": [[1.571, 1.472, 6.943], [4.888, 2.053, 2.197], [8.555, 12.343, 8.59], [0.555, 6.4, 2.843], [3.707, 9.303, 2.744], [13.002, 1.555, 3.767], [2.766, 10.204, 6.045], [7.67, 1.075, 9.345], [0.258, 10.399, 11.615], [1.493, 2.304, 0.565], [10.044, 10.575, 5.197], [1.595, 8.882, 9.197], [8.326, 3.383, 13.422], [4.958, 1.456, 7.966], [7.394, 0.399, 0.963]], "Se": [[1.616, 2.164, 4.672], [10.845, 12.53, 9.295], [4.68, 13.338, 6.265], [7.496, 10.625, 9.881], [2.593, 4.425, 0.53], [11.825, 9.088, 12.042], [13.101, 1.578, 8.252], [2.171, 8.985, 11.527], [3.093, 2.894, 8.103], [5.488, 4.211, 10.71], [8.688, 6.428, 11.192], [4.545, 10.24, 0.715], [0.97, 7.195, 5.057], [2.556, 12.32, 9.376], [11.44, 9.621, 6.854], [12.006, 4.599, 10.8], [6.035, 2.073, 13.357], [5.192, 7.631, 10.544], [3.488, 8.727, 7.778], [7.943, 11.054, 6.367], [7.548, 11.943, 13.145], [1.464, 1.62, 11.797], [9.415, 1.585, 1.198], [11.244, 2.624, 4.998], [9.97, 9.074, 3.323], [12.811, 2.415, 1.51], [0.36, 12.058, 13.287], [7.699, 8.44, 0.416], [9.111, 2.185, 11.0], [10.929, 6.523, 0.624], [13.356, 7.357, 8.637], [4.688, 10.359, 4.618], [5.459, 0.509, 10.083], [7.055, 2.491, 7.515], [6.21, 0.11, 2.972], [5.936, 4.316, 4.397], [2.794, 0.488, 1.476], [0.903, 8.157, 1.24], [10.062, 6.471, 7.744], [2.081, 5.376, 10.914], [12.764, 12.671, 3.804]]}}, "structure_relaxed_by_dft": {"cubic_cell_side_angstrom": 13.503, "positions_angstrom": {"As": [[7.407, 9.47, 7.802], [12.118, 13.303, 7.389], [8.141, 5.144, 2.416], [0.248, 5.085, 9.215], [9.632, 8.794, 8.66], [6.943, 7.311, 2.264], [0.538, 9.643, 4.913], [0.432, 10.972, 9.072], [6.833, 10.589, 1.755], [2.541, 12.616, 6.963], [10.968, 6.873, 4.642], [2.387, 12.859, 12.598], [12.736, 7.196, 12.891], [10.174, 0.743, 6.078], [10.274, 12.696, 4.147], [11.777, 5.485, 2.694], [2.301, 5.002, 2.915], [8.863, 5.591, 4.763], [4.12, 6.622, 2.359], [6.317, 6.453, 12.213], [10.191, 3.738, 9.413], [7.187, 7.425, 4.754], [1.556, 10.359, 2.921], [8.351, 5.428, 9.297], [4.081, 5.607, 9.709], [5.141, 5.97, 4.579]], "Ge": [[1.672, 1.479, 6.762], [4.777, 1.878, 2.377], [8.936, 12.723, 8.259], [0.467, 6.601, 2.71], [3.592, 9.033, 2.806], [13.005, 1.421, 3.609], [2.767, 9.901, 6.181], [7.684, 1.165, 9.314], [0.166, 10.304, 11.479], [1.625, 2.127, 0.55], [10.092, 10.486, 5.262], [1.544, 8.764, 9.239], [8.011, 3.454, 13.389], [5.027, 1.643, 7.898], [7.447, 0.451, 1.194]], "Se": [[1.71, 1.832, 4.393], [11.019, 13.16, 9.505], [4.777, 13.212, 6.495], [7.517, 11.166, 9.498], [2.792, 4.173, 0.703], [11.636, 9.149, 11.987], [13.215, 1.871, 7.967], [2.063, 8.863, 11.569], [3.22, 3.124, 7.525], [5.481, 4.388, 11.301], [8.586, 6.685, 11.322], [4.629, 10.076, 0.883], [0.838, 7.257, 4.993], [2.536, 12.155, 9.343], [11.205, 9.93, 7.284], [11.905, 4.699, 10.818], [5.891, 1.899, 0.06], [5.065, 7.673, 10.525], [3.455, 8.339, 7.904], [7.787, 10.687, 5.769], [7.641, 11.934, 13.466], [1.797, 1.555, 11.772], [9.368, 1.769, 1.102], [11.264, 2.52, 4.746], [10.684, 8.976, 3.518], [12.92, 2.311, 1.39], [0.209, 11.97, 13.129], [8.283, 8.79, 0.972], [9.067, 2.31, 11.04], [10.843, 6.292, 0.636], [13.217, 7.381, 8.672], [4.721, 9.747, 4.785], [5.394, 0.994, 10.134], [7.106, 2.619, 7.409], [6.424, 0.178, 3.268], [6.262, 4.052, 3.555], [2.709, 0.157, 1.414], [0.455, 8.432, 1.214], [9.826, 6.556, 7.721], [1.943, 5.235, 10.933], [12.649, 12.577, 3.748]]}}, "run_times": ["a learned potential's quench at 0.5 K/ps in LAMMPS, 4 melts to a run, 4 runs (400 atoms): 5,649 to 5,680 s each on 4 vCPUs (AMD EPYC).", "a learned potential's quench of 6 small cells in LAMMPS (82 atoms): 491 s on 4 vCPUs (AMD EPYC).", "r²SCAN-D3 relaxation, 6 runs (80 to 82 atoms): 139 to 354 s each on 16 vCPUs (AMD EPYC, Intel Xeon).", "r²SCAN-D3 single point, 6 runs (80 to 82 atoms): 11 to 24 s each on 16 vCPUs (AMD EPYC, Intel Xeon).", "HSE06 single point, 6 runs (80 to 82 atoms): 30 to 77 s each on 16 vCPUs (AMD EPYC, Intel Xeon)."]}